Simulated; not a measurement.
{"series": "Selective deposition: each precursor on a layer of MeSO₃H [methanesulfonic acid] on bare Ru(0001)", "what_changes": "the precursor", "about": "These values are gathered from the members' own records, and the series may have further members that aren't given here. A pair of members is compared in the methods that have both. The methods disagree on it if two put it in opposite orders, each by more than any stated margin, and it's otherwise too close to tell if one is within that margin. Signs are counted likewise. A percentage is null where the mean size is within the margin. Agreement between methods doesn't show that they're right.", "quantities": [{"quantity": "the whole precursor's adsorption energy on the full layer, in eV", "methods_and_checks": ["Plane-wave PAW DFT on slabs in the DFT code. Learned potentials proposed the structures, r²SCAN+rVV10 converged them, and any other method is a single point on those. Energies have no zero-point terms. Each member has the fastest of its searched reactions, by transition-state theory at 250 °C and 10 Pa, so the sort can change along the series. A product can fall back until its by-product leaves, or until a further step uses it up, which is assumed to take a second. An H atom that splits off an arriving molecule on a metal is assumed not to return. The layer is one packing in a small periodic cell, on an ideal slab, and a missing molecule repeats in every cell. A real layer has a range of gaps, and boundaries and dirt, and can spread aside to make room. A co-reactant can also change it, as by hydrolysing a silane's remaining ligands. So these numbers don't say whether a real film grows. No barrier in a layer has been checked against a measurement. Forty cases on layers were searched again, from another seed and with twice the effort. In r²SCAN+rVV10, 76 bound states moved by 0.06 eV on average (5% of the binding), and three were lower by 0.2 to 0.9 eV. 126 reactions' tops moved by 0.15 eV (13% of their mean distance from the gas's level): 12 were lower by 0.2 to 1.3 eV, and 14 higher by 0.2 to 1.0. So the fastest rate at 250 °C moved over a hundredfold on 17 of 75 faces. Both searches share their potentials and their rules for sites, and can miss the same path. These are calculated steps on ideal slabs, and no forecast of whether or where a film grows, even where the methods agree. A rule that we built on such steps called 22 of 50 published cases of selective deposition rightly (44%), where always saying “no selectivity” gets 25."], "members": [{"member": "HfCl₄ [hafnium tetrachloride]", "r²SCAN+rVV10": -1.59, "rev-vdW-DF2": -1.42, "optB88-vdW": -1.63}, {"member": "HfCp(NMe₂)₃ [(cyclopentadienyl)tris(dimethylamido)hafnium]", "r²SCAN+rVV10": -0.77, "rev-vdW-DF2": -0.64, "optB88-vdW": -0.92}, {"member": "Ru(EtCp)₂ [bis(ethylcyclopentadienyl)ruthenium]", "r²SCAN+rVV10": -0.84, "optB88-vdW": -0.98}, {"member": "Ru(tmm)(CO)₃ [tricarbonyl(trimethylenemethane)ruthenium]", "r²SCAN+rVV10": -0.41, "rev-vdW-DF2": -0.32, "optB88-vdW": -0.52}, {"member": "RuO₄ [ruthenium tetroxide]", "note": "It's held by a transfer of charge, with no bond, and so this depends on its coverage.", "r²SCAN+rVV10": -1.63, "rev-vdW-DF2": -1.52, "optB88-vdW": -1.64}]}, {"quantity": "the energy of the fastest reaction's top on the full layer, from the reactants, in eV"}, {"quantity": "the whole precursor's adsorption energy on the layer with one molecule missing, in eV", "methods_and_checks": ["Plane-wave PAW DFT on slabs in the DFT code. Learned potentials proposed the structures, r²SCAN+rVV10 converged them, and any other method is a single point on those. Energies have no zero-point terms. Each member has the fastest of its searched reactions, by transition-state theory at 250 °C and 10 Pa, so the sort can change along the series. A product can fall back until its by-product leaves, or until a further step uses it up, which is assumed to take a second. An H atom that splits off an arriving molecule on a metal is assumed not to return. The layer is one packing in a small periodic cell, on an ideal slab, and a missing molecule repeats in every cell. A real layer has a range of gaps, and boundaries and dirt, and can spread aside to make room. A co-reactant can also change it, as by hydrolysing a silane's remaining ligands. So these numbers don't say whether a real film grows. No barrier in a layer has been checked against a measurement. Forty cases on layers were searched again, from another seed and with twice the effort. In r²SCAN+rVV10, 76 bound states moved by 0.06 eV on average (5% of the binding), and three were lower by 0.2 to 0.9 eV. 126 reactions' tops moved by 0.15 eV (13% of their mean distance from the gas's level): 12 were lower by 0.2 to 1.3 eV, and 14 higher by 0.2 to 1.0. So the fastest rate at 250 °C moved over a hundredfold on 17 of 75 faces. Both searches share their potentials and their rules for sites, and can miss the same path. These are calculated steps on ideal slabs, and no forecast of whether or where a film grows, even where the methods agree. A rule that we built on such steps called 22 of 50 published cases of selective deposition rightly (44%), where always saying “no selectivity” gets 25."], "members": [{"member": "HfCl₄ [hafnium tetrachloride]", "note": "The full layer's own pose binds less well without the missing molecule.", "r²SCAN+rVV10": -1.42, "rev-vdW-DF2": -1.36, "optB88-vdW": -1.69}, {"member": "HfCp(NMe₂)₃ [(cyclopentadienyl)tris(dimethylamido)hafnium]", "r²SCAN+rVV10": -0.72, "rev-vdW-DF2": -0.57, "optB88-vdW": -0.87}, {"member": "Ru(EtCp)₂ [bis(ethylcyclopentadienyl)ruthenium]", "r²SCAN+rVV10": -0.86, "rev-vdW-DF2": -0.71, "optB88-vdW": -1.01}, {"member": "Ru(tmm)(CO)₃ [tricarbonyl(trimethylenemethane)ruthenium]", "r²SCAN+rVV10": -0.66, "rev-vdW-DF2": -0.55, "optB88-vdW": -0.79}, {"member": "RuO₄ [ruthenium tetroxide]", "r²SCAN+rVV10": -3.23, "rev-vdW-DF2": -2.72, "optB88-vdW": -2.93}]}, {"quantity": "the energy of the fastest reaction's top on the layer with one molecule missing, from the reactants, in eV"}]}